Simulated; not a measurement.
{"formula": "Sr2CaPt7Si2", "space_group": "R-3m", "property": "Bader charges", "method": {"name": "r²SCAN, with Bader's analysis of the density", "program": "our DFT code", "known_error": "In our tests on over 100 crystals, our DFT code's and VASP's mean charges of an element differed by 0.01 e in the median, and by about 0.3 e at most, in perchlorates, where our DFT code's match a calculation with all the electrons."}, "notes": ["Sites are numbered by element in the order of the structure's list, and are given only where an element's atoms differ by 0.05 e or more.", "A Bader charge is not an oxidation state: in a salt it's usually smaller, and in an alloy it also counts how the atoms share the space.", "Our own script averages the atoms' charges, and gives any maximum of the density on a bond between two like atoms of a non-metal or metalloid to those atoms.", "Electrons between the atoms, as in an electride, count as an atom's unless the density has a maximum there.", "The values leave out spin–orbit coupling."], "values": {"mean_charges_e": {"Sr": 1.38, "Ca": 1.47, "Pt": -1.04, "Si": 1.52}, "charges_of_unlike_sites_e": {"Pt1": -0.82, "Pt2": -1.08}, "mean_basin_volumes_Å3": {"Sr": 17.5, "Ca": 13.1, "Pt": 22.7, "Si": 8.7}}, "structure": {"cell": {"a": 5.609, "c": 24.697}, "sites": [["Sr", "6c", 0, 0, 0.1416], ["Ca", "3a", 0, 0, 0], ["Pt", "3b", 0, 0, 0.5], ["Pt", "18h", 0.165, 0.835, 0.4052], ["Si", "6c", 0, 0, 0.3317]], "relaxed_in": "r²SCAN", "starting_structure": "a guess, made by putting other elements into another crystal's structure, and relaxing or resizing it with learned potentials"}, "ground_state": {"method": "r²SCAN", "program": "our DFT code", "energy_above_hull_meV_per_atom": 10, "magnetic_order": "none"}, "run_times": {"this_property": ["Our DFT code, r²SCAN single point with Bader charges (12 atoms, 392 k-points): 36 s on 4 vCPUs (AMD EPYC)."]}}